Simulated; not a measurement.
{"formula": "FrOCN", "space_group": "Ima2", "property": "elastic stiffness", "method": {"name": "r²SCAN, from the stresses under strains of about 1% with the atoms relaxed, at 0 K", "program": "dft", "known_error": "In our tests of r²SCAN on semiconductors and insulators without moments, the bulk modulus was typically 6% from the measured one (167 crystals), and the shear modulus 4%, mostly too high (57)."}, "notes": ["The constants are the independent ones, in Voigt's notation, with x along a and y in the plane of a and b.", "The first three moduli are a polycrystal's, as Hill's means of Reuss's and Voigt's bounds, and they give the sound speeds and the Debye temperature. The hydrostatic bulk modulus is a single crystal's, in the limit of zero pressure. The minimum conductivity is Cahill's estimate of what vibrations alone would carry in the same solid fully disordered, at high temperature, and isn't the crystal's.", "An elastically stable crystal can still have unstable vibrations.", "The values leave out spin–orbit coupling.", "The remaining notes are on the crystal's structure and ground state.", "Nearly all the compounds of Fr from which the hull is built are copies of like elements' compounds, so a missing competing phase is likelier than usual.", "The gap in r²SCAN is typically 20 to 30% too narrow, by our tests.", "With spin–orbit coupling a gap in r²SCAN is usually too narrow, so it needn't be nearer the real one than the gap without."], "structure": {"cell": {"a": 8.259, "b": 6.593, "c": 6.68}, "sites": [["Fr", "4a", 0, 0, 0], ["C", "4b", 0.25, 0.0018, 0.5014], ["O", "4b", 0.25, 0.1303, 0.3701], ["N", "4b", 0.25, 0.6227, 0.1301]], "relaxed_in": "r²SCAN", "starting_structure": "a guess, made by putting other elements into another crystal's structure, with its cell estimated from like compounds, by learned potentials and a fit to DFT's volumes"}, "values": {"bulk_modulus_GPa": 17.9, "shear_modulus_GPa": 6.7, "young_modulus_GPa": 17.9, "poisson_ratio": 0.33, "elastically_stable": true, "elastic_constants_GPa": {"C11": 29.9, "C12": 12.6, "C13": 12.2, "C22": 26.3, "C23": 14.2, "C33": 26.6, "C44": 7.8, "C55": 5.1, "C66": 6.5}, "density_g_per_cm3": 4.84, "hydrostatic_bulk_modulus_GPa": 17.9, "bulk_modulus_bounds_GPa": [17.9, 17.9], "shear_modulus_bounds_GPa": [6.6, 6.8], "universal_anisotropy_index": 0.13, "bulk_over_shear_modulus": 2.67, "young_moduli_along_x_y_z_GPa": [22.3, 17.2, 17.7], "linear_compressibilities_along_x_y_z_per_TPa": [17.5, 19.2, 19.3], "longitudinal_sound_speed_km_per_s": 2.36, "transverse_sound_speed_km_per_s": 1.18, "mean_sound_speed_km_per_s": 1.32, "debye_temperature_K": 139, "minimum_lattice_thermal_conductivity_W_per_m_K": 0.33}, "ground_state": {"method": "r²SCAN", "program": "dft", "energy_above_hull_meV_per_atom": 0, "magnetic_order": "none"}, "run_times": {"this_property": ["r²SCAN relaxation in a fixed cell for the elastic constants, 6 runs (8 atoms, 108 k-points): from 15 s (5 steps) to 19 s (6 steps) on 16 vCPUs (AMD EPYC), summing to 99 s.", "r²SCAN relaxation in a fixed cell for the elastic constants (8 atoms, 108 k-points, 2 steps): 15 s on 4 vCPUs (AMD EPYC).", "Together these used 27 vCPU-minutes."]}}